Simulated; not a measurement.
{"subject": "Diffusion of Sb along the Σ5 (310)[001] symmetric tilt boundary of Cu (fcc)", "series": ["Solutes and the host's own atoms diffusing along the Σ5 (310)[001] symmetric tilt boundary of Cu (fcc), in which the moving element changes", "Diffusion of Sb along grain boundaries of Cu (fcc), in which the boundary changes", "Diffusion of Sb along the Σ5 (310)[001] symmetric tilt boundary of metals, in which the host changes"], "method": "Plane-wave PAW r²SCAN in our DFT code, at a cutoff of 450 eV, with no spin–orbit coupling, zero-point energy, tunnelling or entropy. The periodic cell has 160 sites and one defect, 9.1 Å from its images. Its size is fixed, as are the atoms at its second boundary, 11.6 Å away. The perfect crystal's cell has 108 sites, and meshes that are about as dense. A learned potential proposed the defect's forms and the hops between them, some of several atoms at once, within about 4.5 Å of the boundary. An optimiser of ours then relaxed on r²SCAN's forces the forms that might be lowest, and the forms and saddles of the lowest routes, aiming at 0.03 eV/Å, on 4 k-points and with a Gaussian smearing of 0.25 eV. Those runs had no spin. It passed by those of the host's hops that the potential, corrected by the case's DFT results, put about 0.3 eV or more under their route's top. Each relaxed hop was traced from end to end, in steps that move no atom by more than about 1 Å, so a short one may have no points but its ends and its top. No frequencies were calculated. Each energy is a single point on 32 k-points, with a search for lower electronic states, extrapolated from a smearing of 0.15 eV. There the program solves a few k-points and interpolates to the rest, and the search's trials take a coarser mesh. The other methods are such single points on r²SCAN's deciding structures, on 32 k-points, scaled to their own volume of Cu: PBEsol (360 eV, lengths × 0.9964) and RPBE (360 eV, lengths × 1.0269). Lengths, charges and moments are r²SCAN's. A route is a chain of hops that carries Sb on without end, at least partly along the named direction, and its migration barrier is its highest point over that defect's lowest form. A guest and its vacancy or extra atom travel together, within about half the cell's width, so routes on which they part are left out. Each activation energy counts from the lowest state in its own cell, so where the boundary binds the mover it can have a higher one than the crystal and still carry more. An activation energy adds the cost of forming that defect from the lowest state of Sb in the same cell, with the host's atoms taken from or given to the perfect crystal.", "known_errors": "In random cases without a gap, a second search, twice as hard and on another potential, changed the easiest direction's value by 0.03 eV on average (2% of the mean value), and by over 0.1 eV in 4 of 32, and the other direction's by 0.02 eV on average (1% of the mean value), and by over 0.1 eV in 3 of 32. In tests, mostly of metals' grain boundaries, a new search in a cell of about twice the area changed the easiest direction's value by 0.15 eV on average (8% of the mean value), and by over 0.1 eV in 7 of 12, and the other direction's by 0.13 eV on average (6% of the mean value), and by over 0.1 eV in 3 of 11. One ordered boundary or interface at 0 K isn't a real one, which is more disordered and has many routes.", "lab_check": "This sort missed its lab check, of activation energies in metals. Differences between guests in one metal were off by 0.41 eV, or 148% of their measured size. Differences between metals' self-diffusion were off by 0.50 eV, or 54% of their measured size. Most guests' measurements are of the triple product, which includes segregation, and were compared with the route's top over the guest in the perfect crystal. The median of three of our higher-energy boundaries stood for a polycrystal. Each was taken in its easiest direction, though a real polycrystal needs the harder ones too.", "clean_boundary": {"method": "r²SCAN", "crystal": "fcc", "sigma": 5, "disorientation_deg": 36.87, "energy_J_m2": 0.972, "excess_volume_A": 0.33, "work_of_separation_J_m2": 2.82, "roomiest_hole_radius_A": 2.03, "roomiest_hole_radius_in_the_bulk_A": 1.79, "repeat_in_coincidence_cells": 1, "found_by": "A search of 1,189 trials on interatomic potentials, ranked by the learned PET-MAD, varied the grains' slide, the boundary's number of atoms and its repeat, at the crystal's composition. r²SCAN relaxed the lowest candidates, and this is the lowest of those that ended soundly, or the simplest that ties with it."}, "doubts": ["Some of these results are doubtful; see the notes after them."], "in_the_perfect_crystal": [{"defect": "Sb on a site", "searched": {"PET-MAD": {"starts": 5, "forms": 1}, "r²SCAN": {"forms": 1}}, "forms": [{"form": "A", "Sb": {"neighbours_A": {"Cu": [2.62, 2.62, 2.62, 2.62, 2.62, 2.62, 2.62, 2.62, 2.62, 2.62, 2.62, 2.62]}, "next_atom_beyond_those_A": 3.6, "Voronoi_volume_A3": 12.7, "from_the_nearest_Cu_site_A": 0.0, "Bader_charge_e": 0.09}, "over_the_lowest_form_eV": {"r²SCAN": 0.0}}], "lowest_form_over_the_lowest_state_of_Sb_here_eV": {"r²SCAN": 0.0, "PBEsol": 0.0, "RPBE": 0.0}}, {"defect": "Sb in place of Cu, with one Cu vacancy", "searched": {"PET-MAD": {"starts": 20, "forms": 5, "paths": 9}, "r²SCAN": {"forms": 2, "paths": 2, "further_tops_looked_at": 1}}, "forms": [{"form": "A", "Sb": {"neighbours_A": {"Cu": [2.56, 2.56, 2.56, 2.56, 2.61, 2.61, 2.68, 2.68, 2.69, 2.69, 2.72]}, "next_atom_beyond_those_A": 3.44, "Voronoi_volume_A3": 14.0, "from_the_nearest_Cu_site_A": 0.18, "Bader_charge_e": 0.09}, "emptiest_Cu_site_before_it_was_emptied": {"neighbours_A": {"Cu": [2.53, 2.53, 2.53, 2.53, 2.53, 2.53, 2.53, 2.53, 2.53, 2.53, 2.53, 2.53]}, "next_atom_beyond_those_A": 3.58, "Voronoi_volume_A3": 11.4}, "nearest_atom_to_that_site_now_A": 2.34, "Sb_to_that_A": 2.34, "over_the_lowest_form_eV": {"r²SCAN": 0.0}}, {"form": "B", "Sb": {"neighbours_A": {"Cu": [2.61, 2.62, 2.62, 2.62, 2.62, 2.62, 2.62, 2.63, 2.63, 2.63, 2.63, 2.63]}, "next_atom_beyond_those_A": 3.58, "Voronoi_volume_A3": 12.8, "from_the_nearest_Cu_site_A": 0.02, "Bader_charge_e": 0.09}, "emptiest_Cu_site_before_it_was_emptied": {"neighbours_A": {"Cu": [2.53, 2.53, 2.53, 2.53, 2.53, 2.53, 2.53, 2.53, 2.53, 2.53, 2.53, 2.53]}, "next_atom_beyond_those_A": 3.58, "Voronoi_volume_A3": 11.4}, "nearest_atom_to_that_site_now_A": 2.43, "Sb_to_that_A": 4.36, "over_the_lowest_form_eV": {"r²SCAN": 0.42}}], "lowest_form_over_the_lowest_state_of_Sb_here_eV": {"r²SCAN": 0.73, "PBEsol": 0.84, "RPBE": 0.65}, "main_hops": [{"hop": 1, "between_forms": ["A", "A"], "atoms_that_move_A": [["Sb", 2.16]], "Sb_at_the_top": {"neighbours_A": {"Cu": [2.45, 2.45, 2.45, 2.45, 2.8, 2.8, 2.8, 2.8]}, "next_atom_beyond_those_A": 3.33, "Voronoi_volume_A3": 15.6, "Bader_charge_e": 0.16}, "top_over_its_two_ends_eV": {"r²SCAN": [0.56, 0.56]}, "top_over_the_lowest_form_eV": {"r²SCAN": 0.56}}, {"hop": 2, "between_forms": ["A", "B"], "atoms_that_move_A": [["Cu", 2.42]], "Cu_at_the_top": {"neighbours_A": {"Cu": [2.33, 2.34, 2.35, 2.36]}, "next_atom_beyond_those_A": 2.7, "Voronoi_volume_A3": 14.5, "Bader_charge_e": 0.08}, "top_over_its_two_ends_eV": {"r²SCAN": [0.89, 0.48]}, "top_over_the_lowest_form_eV": {"r²SCAN": 0.89}}], "lowest_route_in_any_direction": {"hops_in_a_repeat": 7, "repeat_A": 2.53, "highest_hop": 2, "migration_barrier_eV": {"r²SCAN": 0.89, "PBEsol": 0.89, "RPBE": 0.76}}}, {"defect": "Sb as an interstitial, or on a site beside an interstitial Cu atom", "not_calculated": "The learned potential put this defect's forms, and any routes that it found, over 1 eV above another's."}], "at_the_boundary": [{"defect": "Sb on a site", "searched": {"PET-MAD": {"starts": 25, "forms": 9}, "r²SCAN": {"forms": 1}}, "forms": [{"form": "A", "Sb": {"height_A": 0.0, "neighbours_A": {"Cu": [2.67, 2.67, 2.69, 2.69, 2.69, 2.69, 2.9, 2.91, 2.91, 2.91, 2.93, 2.93, 2.93, 2.93]}, "next_atom_beyond_those_A": 3.6, "Voronoi_volume_A3": 15.3, "from_the_nearest_Cu_site_A": 0.06, "Bader_charge_e": 0.13}, "over_the_lowest_form_eV": {"r²SCAN": 0.0}}], "lowest_form_over_the_lowest_state_of_Sb_here_eV": {"r²SCAN": 0.0, "PBEsol": 0.0, "RPBE": 0.0}}, {"defect": "Sb in place of Cu, with one Cu vacancy", "searched": {"PET-MAD": {"starts": 202, "forms": 161, "paths": 335}, "r²SCAN": {"forms": 29, "paths": 28, "further_tops_looked_at": 7}}, "forms": [{"form": "A", "Sb": {"height_A": 0.34, "neighbours_A": {"Cu": [2.63, 2.64, 2.64, 2.77, 2.77, 2.83, 2.93, 2.95, 3.06, 3.08, 3.14, 3.23]}, "next_atom_beyond_those_A": 3.51, "Voronoi_volume_A3": 17.1, "from_the_nearest_Cu_site_A": 0.81, "Bader_charge_e": 0.05}, "emptiest_Cu_site_before_it_was_emptied": {"height_A": 1.15, "neighbours_A": {"Cu": [2.29, 2.42, 2.44, 2.44, 2.44, 2.51, 2.52, 2.52, 2.65, 2.65]}, "next_atom_beyond_those_A": 3.43, "Voronoi_volume_A3": 11.9}, "nearest_atom_to_that_site_now_A": 1.48, "Sb_to_that_A": 1.48, "over_the_lowest_form_eV": {"r²SCAN": 0.0}}, {"form": "B", "Sb": {"height_A": 0.96, "neighbours_A": {"Cu": [2.55, 2.56, 2.56, 2.62, 2.65, 2.7, 2.74, 2.9, 2.93, 2.93]}, "next_atom_beyond_those_A": 3.25, "Voronoi_volume_A3": 15.7, "from_the_nearest_Cu_site_A": 1.15, "Bader_charge_e": 0.07}, "emptiest_Cu_site_before_it_was_emptied": {"height_A": 1.15, "neighbours_A": {"Cu": [2.29, 2.42, 2.44, 2.44, 2.44, 2.51, 2.52, 2.52, 2.65, 2.65]}, "next_atom_beyond_those_A": 3.43, "Voronoi_volume_A3": 11.9}, "nearest_atom_to_that_site_now_A": 1.52, "Sb_to_that_A": 1.52, "host_atoms_well_off_their_sites": 1, "over_the_lowest_form_eV": {"r²SCAN": 0.55}}, {"form": "C", "Sb": {"height_A": 1.3, "neighbours_A": {"Cu": [2.51, 2.51, 2.55, 2.57, 2.61, 2.72, 2.74, 2.82, 3.02]}, "next_atom_beyond_those_A": 3.18, "Voronoi_volume_A3": 15.8, "from_the_nearest_Cu_site_A": 0.61, "Bader_charge_e": 0.08}, "emptiest_Cu_site_before_it_was_emptied": {"height_A": 2.71, "neighbours_A": {"Cu": [2.44, 2.44, 2.5, 2.51, 2.51, 2.52, 2.52, 2.54, 2.56, 2.56, 2.56, 2.89]}, "next_atom_beyond_those_A": 3.55, "Voronoi_volume_A3": 11.6}, "nearest_atom_to_that_site_now_A": 1.91, "Sb_to_that_A": 1.91, "over_the_lowest_form_eV": {"r²SCAN": 0.56}}, {"form": "D", "Sb": {"height_A": 1.01, "neighbours_A": {"Cu": [2.38, 2.57, 2.58, 2.6, 2.6, 2.6, 2.63, 2.83, 2.83]}, "next_atom_beyond_those_A": 3.43, "Voronoi_volume_A3": 15.0, "from_the_nearest_Cu_site_A": 0.19, "Bader_charge_e": 0.04}, "emptiest_Cu_site_before_it_was_emptied": {"height_A": 0.0, "neighbours_A": {"Cu": [2.41, 2.41, 2.43, 2.43, 2.43, 2.43, 2.51, 2.51, 2.56, 2.56]}, "next_atom_beyond_those_A": 3.46, "Voronoi_volume_A3": 11.4}, "nearest_atom_to_that_site_now_A": 2.31, "Sb_to_that_A": 2.33, "over_the_lowest_form_eV": {"r²SCAN": 0.71}}, {"form": "E", "Sb": {"height_A": 1.07, "neighbours_A": {"Cu": [2.4, 2.54, 2.54, 2.57, 2.62, 2.64, 2.66, 2.68, 2.76, 2.77]}, "next_atom_beyond_those_A": 3.52, "Voronoi_volume_A3": 14.0, "from_the_nearest_Cu_site_A": 0.11, "Bader_charge_e": 0.03}, "emptiest_Cu_site_before_it_was_emptied": {"height_A": 1.15, "neighbours_A": {"Cu": [2.29, 2.42, 2.44, 2.44, 2.44, 2.51, 2.52, 2.52, 2.65, 2.65]}, "next_atom_beyond_those_A": 3.43, "Voronoi_volume_A3": 11.9}, "nearest_atom_to_that_site_now_A": 2.02, "Sb_to_that_A": 3.57, "over_the_lowest_form_eV": {"r²SCAN": 0.83}}, {"form": "F", "Sb": {"height_A": 1.06, "neighbours_A": {"Cu": [2.4, 2.55, 2.56, 2.57, 2.62, 2.67, 2.68, 2.7, 2.76, 2.88]}, "next_atom_beyond_those_A": 3.5, "Voronoi_volume_A3": 14.2, "from_the_nearest_Cu_site_A": 0.12, "Bader_charge_e": 0.05}, "emptiest_Cu_site_before_it_was_emptied": {"height_A": 0.0, "neighbours_A": {"Cu": [2.41, 2.41, 2.43, 2.43, 2.43, 2.43, 2.51, 2.51, 2.56, 2.56]}, "next_atom_beyond_those_A": 3.46, "Voronoi_volume_A3": 11.4}, "nearest_atom_to_that_site_now_A": 2.25, "Sb_to_that_A": 4.38, "over_the_lowest_form_eV": {"r²SCAN": 0.97}}, {"form": "G", "Sb": {"height_A": 1.07, "neighbours_A": {"Cu": [2.41, 2.55, 2.56, 2.56, 2.63, 2.67, 2.68, 2.71, 2.74, 2.75]}, "next_atom_beyond_those_A": 3.49, "Voronoi_volume_A3": 14.0, "from_the_nearest_Cu_site_A": 0.14, "Bader_charge_e": 0.04}, "emptiest_Cu_site_before_it_was_emptied": {"height_A": 1.56, "neighbours_A": {"Cu": [2.43, 2.43, 2.52, 2.52, 2.53, 2.53, 2.53, 2.55, 2.55, 2.56, 2.82, 3.13]}, "next_atom_beyond_those_A": 3.55, "Voronoi_volume_A3": 12.2}, "nearest_atom_to_that_site_now_A": 2.28, "Sb_to_that_A": 4.23, "over_the_lowest_form_eV": {"r²SCAN": 1.15}}], "main_hops": [{"hop": 1, "between_forms": ["one that isn't listed", "B"], "atoms_that_move_A": [["Cu", 2.27], ["Sb", 1.4]], "Sb_at_the_top": {"height_A": 0.97, "neighbours_A": {"Cu": [2.43, 2.53, 2.59, 2.61, 2.75, 2.76, 2.78, 2.79, 2.97, 2.99, 3.01]}, "next_atom_beyond_those_A": 3.3, "Voronoi_volume_A3": 15.1, "Bader_charge_e": 0.03}, "top_over_the_lowest_form_eV": {"r²SCAN": 1.06}}, {"hop": 2, "between_forms": ["C", "one that isn't listed"], "atoms_that_move_A": [["Cu", 1.47], ["Cu", 1.41], ["Cu", 1.22], ["Sb", 0.91]], "Sb_at_the_top": {"height_A": 1.43, "neighbours_A": {"Cu": [2.54, 2.59, 2.62, 2.62, 2.62, 2.65, 2.72, 2.97, 3.04]}, "next_atom_beyond_those_A": 3.24, "Voronoi_volume_A3": 16.3, "Bader_charge_e": 0.1}, "top_over_the_lowest_form_eV": {"r²SCAN": 1.08}}, {"hop": 3, "between_forms": ["E", "B"], "atoms_that_move_A": [["Cu", 2.53], ["Sb", 1.56]], "Sb_at_the_top": {"height_A": 1.13, "neighbours_A": {"Cu": [2.43, 2.53, 2.57, 2.58, 2.59, 2.6, 2.66, 2.71, 2.72, 2.78]}, "next_atom_beyond_those_A": 3.51, "Voronoi_volume_A3": 13.8, "Bader_charge_e": 0.02}, "top_over_its_two_ends_eV": {"r²SCAN": [0.31, 0.59]}, "top_over_the_lowest_form_eV": {"r²SCAN": 1.14}}, {"hop": 4, "between_forms": ["E", "C"], "atoms_that_move_A": [["Cu", 2.15]], "Cu_at_the_top": {"height_A": 2.07, "neighbours_A": {"Cu": [2.29, 2.36, 2.49, 2.58, 2.72, 2.77], "Sb": [2.52]}, "next_atom_beyond_those_A": 3.01, "Voronoi_volume_A3": 14.7, "Bader_charge_e": 0.04}, "top_over_its_two_ends_eV": {"r²SCAN": [0.32, 0.58]}, "top_over_the_lowest_form_eV": {"r²SCAN": 1.15}}, {"hop": 5, "between_forms": ["D", "B"], "atoms_that_move_A": [["Cu", 2.74], ["Sb", 1.43]], "Sb_at_the_top": {"height_A": 1.08, "neighbours_A": {"Cu": [2.4, 2.51, 2.54, 2.54, 2.57, 2.61, 2.65, 2.71, 2.77]}, "next_atom_beyond_those_A": 3.37, "Voronoi_volume_A3": 13.9, "Bader_charge_e": -0.01}, "top_over_its_two_ends_eV": {"r²SCAN": [0.53, 0.7]}, "top_over_the_lowest_form_eV": {"r²SCAN": 1.24}}, {"hop": 6, "between_forms": ["one that isn't listed", "one that isn't listed"], "atoms_that_move_A": [["Cu", 2.02], ["Cu", 0.93]], "Cu_at_the_top": {"height_A": 1.99, "neighbours_A": {"Cu": [2.35, 2.39, 2.44, 2.49, 2.66, 2.73], "Sb": [2.8]}, "next_atom_beyond_those_A": 2.99, "Voronoi_volume_A3": 14.2, "Bader_charge_e": 0.04}, "top_over_the_lowest_form_eV": {"r²SCAN": 1.28}}, {"hop": 7, "between_forms": ["one that isn't listed", "G"], "atoms_that_move_A": [["Cu", 2.4]], "Cu_at_the_top": {"height_A": 1.94, "neighbours_A": {"Cu": [2.33, 2.35, 2.42, 2.56, 2.71, 2.72, 2.86], "Sb": [2.61]}, "next_atom_beyond_those_A": 2.96, "Voronoi_volume_A3": 14.6, "Bader_charge_e": 0.04}, "top_over_the_lowest_form_eV": {"r²SCAN": 1.29}}, {"hop": 8, "between_forms": ["F", "G"], "atoms_that_move_A": [["Cu", 2.13]], "Cu_at_the_top": {"height_A": 0.48, "neighbours_A": {"Cu": [2.38, 2.39, 2.4, 2.48, 2.56, 2.56, 2.67, 2.91]}, "next_atom_beyond_those_A": 3.01, "Voronoi_volume_A3": 14.6, "Bader_charge_e": 0.05}, "top_over_its_two_ends_eV": {"r²SCAN": [0.34, 0.16]}, "top_over_the_lowest_form_eV": {"r²SCAN": 1.32}}], "lowest_route_along_[001]": {"hops_in_a_repeat": 9, "repeat_A": {"[001]": 3.58, "[1-30]": 0.0}, "highest_hop": 4, "migration_barrier_eV": {"r²SCAN": 1.15, "PBEsol": 1.26, "RPBE": 0.99}}, "lowest_route_along_[1-30]": {"hops_in_a_repeat": 22, "repeat_A": {"[001]": 0.0, "[1-30]": 5.65}, "highest_hop": 8, "migration_barrier_eV": {"r²SCAN": 1.32, "PBEsol": 1.44, "RPBE": 1.13}}}, {"defect": "Sb as an interstitial, or on a site beside an interstitial Cu atom", "searched": {"PET-MAD": {"starts": 132, "forms": 66, "paths": 498}, "r²SCAN": {"forms": 13, "paths": 13, "further_tops_looked_at": 14}}, "forms": [{"form": "A", "Sb": {"height_A": 0.01, "neighbours_A": {"Cu": [2.68, 2.68, 2.69, 2.69, 2.7, 2.7, 2.9, 2.9, 2.95, 2.96, 2.96, 2.97, 2.98, 2.99]}, "next_atom_beyond_those_A": 3.5, "Voronoi_volume_A3": 15.5, "from_the_nearest_Cu_site_A": 0.11, "Bader_charge_e": 0.13}, "Cu_atom_farthest_off_a_site": {"height_A": 0.03, "neighbours_A": {"Cu": [2.3, 2.31, 2.32, 2.35, 2.35, 2.36, 2.36, 2.53, 2.53, 2.73, 2.81]}, "next_atom_beyond_those_A": 3.78, "Voronoi_volume_A3": 10.3, "from_the_nearest_Cu_site_A": 1.91}, "Sb_to_that_A": 3.85, "host_atoms_well_off_their_sites": 1, "over_the_lowest_form_eV": {"r²SCAN": 0.0}}, {"form": "B", "Sb": {"height_A": 0.0, "neighbours_A": {"Cu": [2.62, 2.66, 2.66, 2.67, 2.67, 2.67, 2.87, 2.87, 2.88, 2.88, 2.93, 2.93, 3.02, 3.03]}, "next_atom_beyond_those_A": 3.58, "Voronoi_volume_A3": 15.0, "from_the_nearest_Cu_site_A": 0.06, "Bader_charge_e": 0.12}, "Cu_atom_farthest_off_a_site": {"height_A": 0.02, "neighbours_A": {"Cu": [2.3, 2.31, 2.31, 2.33, 2.33, 2.34, 2.34, 2.45, 2.55, 2.78, 2.84]}, "next_atom_beyond_those_A": 3.73, "Voronoi_volume_A3": 10.2, "from_the_nearest_Cu_site_A": 1.95}, "Sb_to_that_A": 4.16, "host_atoms_well_off_their_sites": 1, "over_the_lowest_form_eV": {"r²SCAN": 0.09}}, {"form": "C", "Sb": {"height_A": 1.07, "neighbours_A": {"Cu": [2.42, 2.52, 2.57, 2.59, 2.63, 2.65, 2.68, 2.68, 2.74, 2.79]}, "next_atom_beyond_those_A": 3.29, "Voronoi_volume_A3": 14.1, "from_the_nearest_Cu_site_A": 0.17, "Bader_charge_e": 0.05}, "Cu_atom_farthest_off_a_site": {"height_A": 0.03, "neighbours_A": {"Cu": [2.29, 2.3, 2.31, 2.34, 2.35, 2.35, 2.36, 2.51, 2.52, 2.75, 2.85]}, "next_atom_beyond_those_A": 3.64, "Voronoi_volume_A3": 10.2, "from_the_nearest_Cu_site_A": 1.96}, "Sb_to_that_A": 5.43, "host_atoms_well_off_their_sites": 1, "over_the_lowest_form_eV": {"r²SCAN": 0.43}}, {"form": "D", "Sb": {"height_A": 1.71, "neighbours_A": {"Cu": [2.45, 2.48, 2.53, 2.61, 2.61, 2.63, 2.64, 2.69, 2.73, 2.93]}, "next_atom_beyond_those_A": 3.24, "Voronoi_volume_A3": 14.0, "from_the_nearest_Cu_site_A": 1.32, "Bader_charge_e": 0.08}, "Cu_atom_farthest_off_a_site": {"height_A": 0.54, "neighbours_A": {"Cu": [2.36, 2.42, 2.42, 2.49, 2.52, 2.53, 2.58, 2.58, 2.59], "Sb": [2.61]}, "next_atom_beyond_those_A": 3.2, "Voronoi_volume_A3": 12.4, "from_the_nearest_Cu_site_A": 1.43}, "Sb_to_that_A": 2.61, "host_atoms_well_off_their_sites": 3, "over_the_lowest_form_eV": {"r²SCAN": 0.97}}, {"form": "E", "Sb": {"height_A": 0.66, "neighbours_A": {"Cu": [2.45, 2.53, 2.57, 2.58, 2.58, 2.65, 2.73, 2.78, 2.82, 2.91, 3.11]}, "next_atom_beyond_those_A": 3.2, "Voronoi_volume_A3": 14.2, "from_the_nearest_Cu_site_A": 1.65, "Bader_charge_e": 0.08}, "Cu_atom_farthest_off_a_site": {"height_A": 0.4, "neighbours_A": {"Cu": [2.32, 2.34, 2.4, 2.41, 2.46, 2.46, 2.49, 2.51, 2.57, 2.65]}, "next_atom_beyond_those_A": 3.34, "Voronoi_volume_A3": 11.4, "from_the_nearest_Cu_site_A": 1.83}, "Sb_to_that_A": 5.58, "host_atoms_well_off_their_sites": 4, "over_the_lowest_form_eV": {"r²SCAN": 1.0}}, {"form": "F", "Sb": {"height_A": 0.63, "neighbours_A": {"Cu": [2.42, 2.53, 2.54, 2.56, 2.63, 2.63, 2.69, 2.69, 2.87, 2.91]}, "next_atom_beyond_those_A": 3.3, "Voronoi_volume_A3": 14.3, "from_the_nearest_Cu_site_A": 1.77, "Bader_charge_e": 0.08}, "Cu_atom_farthest_off_a_site": {"height_A": 0.45, "neighbours_A": {"Cu": [2.31, 2.33, 2.39, 2.42, 2.45, 2.51, 2.52, 2.61, 2.67, 2.74, 2.95]}, "next_atom_beyond_those_A": 3.38, "Voronoi_volume_A3": 11.9, "from_the_nearest_Cu_site_A": 1.78}, "Sb_to_that_A": 3.69, "host_atoms_well_off_their_sites": 4, "over_the_lowest_form_eV": {"r²SCAN": 1.04}}, {"form": "G", "Sb": {"height_A": 1.66, "neighbours_A": {"Cu": [2.49, 2.54, 2.54, 2.54, 2.56, 2.56, 2.64, 2.64, 2.74, 2.85, 2.86, 2.99]}, "next_atom_beyond_those_A": 3.28, "Voronoi_volume_A3": 13.1, "from_the_nearest_Cu_site_A": 0.18, "Bader_charge_e": 0.11}, "Cu_atom_farthest_off_a_site": {"height_A": 0.22, "neighbours_A": {"Cu": [2.3, 2.31, 2.33, 2.33, 2.41, 2.41, 2.53, 2.69, 2.7], "Sb": [2.49]}, "next_atom_beyond_those_A": 3.05, "Voronoi_volume_A3": 10.9, "from_the_nearest_Cu_site_A": 1.84}, "Sb_to_that_A": 2.49, "host_atoms_well_off_their_sites": 1, "over_the_lowest_form_eV": {"r²SCAN": 1.06}}], "main_hops": [{"hop": 1, "between_forms": ["one that isn't listed", "one that isn't listed"], "atoms_that_move_A": [["Cu", 1.96], ["Cu", 1.77], ["Sb", 1.31]], "Sb_at_the_top": {"height_A": 1.15, "neighbours_A": {"Cu": [2.45, 2.51, 2.54, 2.56, 2.59, 2.72, 2.75, 2.8, 2.94, 2.95, 3.07]}, "next_atom_beyond_those_A": 3.24, "Voronoi_volume_A3": 14.6, "Bader_charge_e": 0.13}, "top_over_the_lowest_form_eV": {"r²SCAN": 0.99}}, {"hop": 2, "between_forms": ["F", "F"], "atoms_that_move_A": [["Cu", 0.35]], "Cu_at_the_top": {"height_A": 1.92, "neighbours_A": {"Cu": [2.44, 2.52, 2.53, 2.53, 2.65, 2.65, 2.73, 2.75, 2.84, 2.97, 3.0, 3.08], "Sb": [2.91]}, "next_atom_beyond_those_A": 3.42, "Voronoi_volume_A3": 14.1, "Bader_charge_e": 0.09}, "top": "Its higher end, as no barrier was found between the two.", "top_over_its_two_ends_eV": {"r²SCAN": [0.0, 0.0]}, "top_over_the_lowest_form_eV": {"r²SCAN": 1.04}}, {"hop": 3, "between_forms": ["F", "E"], "atoms_that_move_A": [["Cu", 1.22], ["Cu", 1.21], ["Cu", 0.88], ["Cu", 0.83]], "Cu_at_the_top": {"height_A": 0.5, "neighbours_A": {"Cu": [2.33, 2.37, 2.37, 2.38, 2.4, 2.47, 2.58, 2.69, 2.84]}, "next_atom_beyond_those_A": 2.96, "Voronoi_volume_A3": 12.3, "Bader_charge_e": -0.02}, "top_over_its_two_ends_eV": {"r²SCAN": [0.02, 0.07]}, "top_over_the_lowest_form_eV": {"r²SCAN": 1.07}}, {"hop": 4, "between_forms": ["E", "C"], "atoms_that_move_A": [["Cu", 1.86], ["Sb", 1.71], ["Cu", 1.25], ["Cu", 0.94]], "Sb_at_the_top": {"height_A": 0.81, "neighbours_A": {"Cu": [2.44, 2.46, 2.56, 2.58, 2.61, 2.7, 2.73, 2.76, 2.84, 2.92]}, "next_atom_beyond_those_A": 3.25, "Voronoi_volume_A3": 14.1, "Bader_charge_e": 0.08}, "top_over_its_two_ends_eV": {"r²SCAN": [0.07, 0.64]}, "top_over_the_lowest_form_eV": {"r²SCAN": 1.07}}, {"hop": 5, "between_forms": ["one that isn't listed", "D"], "atoms_that_move_A": [["Cu", 1.42], ["Cu", 1.33], ["Sb", 1.26], ["Cu", 0.89]], "Sb_at_the_top": {"height_A": 1.84, "neighbours_A": {"Cu": [2.48, 2.51, 2.51, 2.57, 2.6, 2.67, 2.69, 2.77, 2.82, 3.05, 3.11]}, "next_atom_beyond_those_A": 3.37, "Voronoi_volume_A3": 14.3, "Bader_charge_e": 0.08}, "top_over_the_lowest_form_eV": {"r²SCAN": 1.12}}, {"hop": 6, "between_forms": ["one that isn't listed", "one that isn't listed"], "atoms_that_move_A": [["Cu", 1.85], ["Cu", 1.68], ["Cu", 1.54]], "Cu_at_the_top": {"height_A": 1.64, "neighbours_A": {"Cu": [2.35, 2.39, 2.41, 2.41, 2.47, 2.5, 2.61, 2.66, 2.71, 2.75]}, "next_atom_beyond_those_A": 3.1, "Voronoi_volume_A3": 12.3, "Bader_charge_e": -0.02}, "top_over_the_lowest_form_eV": {"r²SCAN": 1.13}}, {"hop": 7, "between_forms": ["one that isn't listed", "one that isn't listed"], "atoms_that_move_A": [["Cu", 1.75], ["Cu", 1.19], ["Sb", 1.09]], "Sb_at_the_top": {"height_A": 0.91, "neighbours_A": {"Cu": [2.6, 2.66, 2.67, 2.69, 2.69, 2.73, 2.74, 2.74, 2.76, 3.0, 3.21, 3.23]}, "next_atom_beyond_those_A": 3.39, "Voronoi_volume_A3": 15.6, "Bader_charge_e": 0.09}, "top_over_the_lowest_form_eV": {"r²SCAN": 1.15}}, {"hop": 8, "between_forms": ["D", "G"], "atoms_that_move_A": [["Cu", 1.47], ["Cu", 1.32], ["Sb", 1.25], ["Cu", 0.9]], "Sb_at_the_top": {"height_A": 1.64, "neighbours_A": {"Cu": [2.47, 2.5, 2.51, 2.52, 2.54, 2.63, 2.65, 2.68, 2.71, 2.95]}, "next_atom_beyond_those_A": 3.34, "Voronoi_volume_A3": 13.5, "Bader_charge_e": 0.09}, "top_over_its_two_ends_eV": {"r²SCAN": [0.2, 0.1]}, "top_over_the_lowest_form_eV": {"r²SCAN": 1.17}}], "lowest_route_along_[001]": {"highest_hop": 4, "migration_barrier_eV": {"r²SCAN": 1.07, "PBEsol": 1.13, "RPBE": 0.92}}, "lowest_route_along_[1-30]": {"hops_in_a_repeat": 8, "repeat_A": {"[001]": 0.0, "[1-30]": 5.65}, "highest_hop": 8, "migration_barrier_eV": {"r²SCAN": 1.17, "PBEsol": 1.22, "RPBE": 1.01}}}], "result": {"in the perfect crystal": {"carried_in_r²SCAN_by": "Sb in place of Cu, with one Cu vacancy", "activation_energy_eV": {"r²SCAN": 1.63, "PBEsol": 1.73, "RPBE": 1.41}}, "along [001]": {"carried_in_r²SCAN_by": "Sb as an interstitial, or on a site beside an interstitial Cu atom", "activation_energy_eV": {"r²SCAN": 1.36, "PBEsol": 1.41, "RPBE": 1.18}}, "along [1-30]": {"carried_in_r²SCAN_by": "Sb as an interstitial, or on a site beside an interstitial Cu atom", "activation_energy_eV": {"r²SCAN": 1.46, "PBEsol": 1.5, "RPBE": 1.27}}, "segregation_energy_eV_negative_if_bound": {"r²SCAN": -1.0, "PBEsol": -1.03, "RPBE": -0.83}, "easiest_top_over_the_lowest_state_in_the_perfect_crystal_eV": {"r²SCAN": 0.36, "PBEsol": 0.37, "RPBE": 0.34}, "easiest_direction_less_the_perfect_crystal_eV": {"r²SCAN": -0.27, "PBEsol": -0.33, "RPBE": -0.24}, "agreement": "The methods agree on the sign. In r²SCAN, PBEsol and RPBE the activation energy is lower along the boundary. They span 0.09 eV, or 27% of the largest.", "with_the_segregation_energy_counted": {"about": "That difference plus the segregation energy is the change in the activation energy of the flux of Sb, while it's dilute and in equilibrium with the perfect crystal. A strongly bound one soon fills its sites, and then gains less.", "easiest_direction_less_the_perfect_crystal_eV": {"r²SCAN": -1.27, "PBEsol": -1.36, "RPBE": -1.07}, "agreement": "The methods agree on the sign. In r²SCAN, PBEsol and RPBE that flux has a lower activation energy along the boundary. They span 0.29 eV, or 21% of the largest."}, "second_code": "On the same structures and the relaxations' k-points, r²SCAN gives the easiest route a migration barrier of 1.11 eV in our DFT code and 1.11 eV in VASP, 0% apart.", "log10_rates": {"about": "The common logarithm of (kT/h) exp(−E/kT), per second, with that activation energy as E. The prefactor is assumed, and entropies and correlation are left out, so it may be off by a few powers of ten.", "at_100_C": {"easiest direction": {"r²SCAN": -5.5, "PBEsol": -6.2, "RPBE": -3.0, "spread": 3.2}, "perfect crystal": {"r²SCAN": -9.1, "PBEsol": -10.5, "RPBE": -6.2, "spread": 4.3}}, "at_400_C": {"easiest direction": {"r²SCAN": 3.0, "PBEsol": 2.6, "RPBE": 4.3, "spread": 1.7}, "perfect crystal": {"r²SCAN": 0.9, "PBEsol": 0.2, "RPBE": 2.6, "spread": 2.4}}}}, "structures": {"of": "Sb as an interstitial, or on a site beside an interstitial Cu atom, at the boundary, relaxed in r²SCAN", "cell_A": [[7.1513, 5.6536, 0.0], [-7.1513, 5.6536, 0.0], [0.0, 0.0, 23.2678]], "boundary_at_z_A": 11.63, "symbols": "Cu Cu Cu Cu Cu Cu Cu Cu Cu Cu Cu Cu Cu Cu Cu Cu Cu Cu Cu Cu Cu Cu Cu Cu Cu Cu Cu Cu Cu Cu Cu Cu Cu Cu Cu Cu Cu Cu Cu Cu Cu Cu Cu Cu Cu Cu Cu Cu Cu Cu Cu Cu Cu Cu Cu Cu Cu Cu Cu Cu Cu Cu Cu Cu Cu Cu Cu Cu Cu Cu Cu Cu Cu Cu Cu Cu Cu Cu Cu Cu Cu Cu Cu Cu Cu Cu Cu Cu Cu Cu Cu Cu Cu Cu Cu Cu Cu Cu Cu Cu Cu Cu Cu Cu Cu Cu Cu Cu Cu Cu Cu Cu Cu Cu Cu Cu Cu Cu Cu Cu Cu Cu Cu Cu Cu Cu Cu Cu Cu Cu Cu Cu Cu Cu Cu Cu Cu Cu Cu Cu Cu Cu Cu Cu Cu Cu Cu Cu Cu Cu Cu Cu Cu Cu Cu Cu Cu Cu Cu Cu Sb", "lowest_form_A": [[-0.89, 10.37, 0.0], [-2.68, 6.55, 0.0], [-2.68, 8.78, 1.15], [-0.89, 7.06, 1.56], [-0.89, 7.06, 21.7], [-2.68, 8.78, 22.12], [2.68, 4.71, 0.0], [0.89, 0.9, 0.0], [0.89, 3.13, 1.15], [2.68, 1.4, 1.56], [2.68, 1.4, 21.7], [0.89, 3.13, 22.12], [2.68, 10.37, 0.0], [0.89, 6.55, 0.0], [0.89, 8.78, 1.15], [2.68, 7.06, 1.56], [2.68, 7.06, 21.7], [0.89, 8.78, 22.12], [6.26, 10.37, 0.0], [4.47, 6.55, 0.0], [4.47, 8.78, 1.15], [6.26, 7.06, 1.56], [6.26, 7.06, 21.7], [4.47, 8.78, 22.12], [-2.68, 11.01, 2.08], [-0.89, 9.35, 2.69], [-2.68, 7.6, 3.28], [-0.89, 5.92, 3.81], [-2.68, 9.88, 4.36], [-0.88, 8.18, 4.95], [-2.67, 6.48, 5.51], [-0.9, 10.44, 6.04], [-2.68, 8.74, 6.6], [-0.86, 7.03, 7.22], [-2.7, 10.99, 7.73], [-0.9, 9.31, 8.28], [-2.69, 7.57, 8.79], [-0.89, 5.88, 9.5], [-2.67, 9.9, 9.99], [-1.08, 8.1, 10.44], [-2.7, 6.47, 11.62], [-0.88, 10.31, 11.63], [-1.12, 8.11, 12.82], [-2.68, 9.93, 13.27], [-0.89, 5.91, 13.75], [-2.69, 7.59, 14.49], [-0.9, 9.33, 14.98], [-2.7, 11.0, 15.54], [-0.85, 7.05, 16.04], [-2.68, 8.76, 16.67], [-0.9, 10.45, 17.22], [-2.67, 6.49, 17.76], [-0.88, 8.19, 18.32], [-2.68, 9.89, 18.91], [-0.89, 5.93, 19.46], [-2.68, 7.61, 19.99], [-0.89, 9.35, 20.58], [-2.68, 11.01, 21.18], [0.89, 5.35, 2.08], [2.68, 3.69, 2.68], [0.89, 1.95, 3.26], [2.69, 0.27, 3.8], [0.89, 4.23, 4.36], [2.68, 2.53, 4.93], [0.9, 0.83, 5.47], [2.67, 4.79, 6.06], [0.9, 3.09, 6.62], [2.68, 1.39, 7.16], [0.9, 5.34, 7.79], [2.68, 3.66, 8.3], [0.9, 1.93, 8.87], [2.74, 0.26, 9.44], [0.9, 4.17, 10.05], [2.81, 2.5, 10.44], [0.9, -1.3, 13.42], [2.76, 4.66, 11.63], [2.82, 2.52, 12.82], [0.9, 4.2, 13.19], [2.74, 0.28, 13.83], [0.9, 1.95, 14.39], [2.67, 3.68, 14.97], [0.9, 5.36, 15.46], [2.67, 1.4, 16.1], [0.9, 3.1, 16.65], [2.67, 4.8, 17.21], [0.9, 0.84, 17.8], [2.68, 2.54, 18.34], [0.9, 4.24, 18.91], [2.69, 0.28, 19.46], [0.9, 1.95, 20.0], [2.68, 3.7, 20.58], [0.9, 5.36, 21.18], [0.89, 11.01, 2.09], [2.68, 9.35, 2.69], [0.89, 7.6, 3.28], [2.68, 5.92, 3.81], [0.9, 9.88, 4.37], [2.67, 8.18, 4.95], [0.89, 6.47, 5.51], [2.69, 10.44, 6.04], [0.9, 8.73, 6.64], [2.65, 7.03, 7.22], [0.9, 11.02, 7.69], [2.7, 9.31, 8.28], [0.9, 7.59, 9.0], [2.69, 5.89, 9.51], [0.9, 9.96, 9.85], [2.88, 8.1, 10.44], [0.9, 6.21, 11.56], [2.67, 10.31, 11.63], [2.91, 8.12, 12.82], [0.9, 8.5, 11.66], [2.68, 5.91, 13.75], [0.9, 7.62, 14.24], [2.7, 9.33, 14.98], [0.9, 11.04, 15.58], [2.65, 7.05, 16.04], [0.9, 8.75, 16.62], [2.69, 10.45, 17.22], [0.9, 6.48, 17.76], [2.67, 8.19, 18.32], [0.9, 9.89, 18.89], [2.68, 5.93, 19.46], [0.9, 7.61, 19.99], [2.68, 9.35, 20.57], [0.9, 11.01, 21.18], [4.47, 11.01, 2.08], [6.26, 9.35, 2.68], [4.47, 7.6, 3.27], [6.25, 5.92, 3.8], [4.47, 9.88, 4.36], [6.26, 8.18, 4.93], [4.46, 6.48, 5.51], [6.27, 10.44, 6.06], [4.47, 8.74, 6.6], [6.27, 7.04, 7.17], [4.49, 10.99, 7.73], [6.27, 9.31, 8.29], [4.48, 7.57, 8.79], [6.21, 5.92, 9.44], [4.46, 9.9, 10.0], [6.14, 8.15, 10.44], [4.49, 6.48, 11.62], [6.19, 10.32, 11.63], [6.13, 8.17, 12.82], [4.47, 9.93, 13.27], [6.2, 5.94, 13.83], [4.49, 7.59, 14.48], [6.27, 9.33, 14.96], [4.5, 11.0, 15.53], [6.28, 7.06, 16.1], [4.47, 8.76, 16.67], [6.28, 10.45, 17.21], [4.46, 6.49, 17.76], [6.26, 8.19, 18.34], [4.47, 9.89, 18.91], [6.25, 5.93, 19.46], [4.46, 7.61, 19.99], [6.26, 9.35, 20.58], [4.47, 11.01, 21.18], [0.9, 1.05, 11.64]], "top_of_the_easiest_route_A": [[-0.89, 10.37, 0.0], [-2.68, 6.55, 0.0], [-2.68, 8.78, 1.15], [-0.89, 7.06, 1.56], [-0.89, 7.06, 21.7], [-2.68, 8.78, 22.12], [2.68, 4.71, 0.0], [0.89, 0.9, 0.0], [0.89, 3.13, 1.15], [2.68, 1.4, 1.56], [2.68, 1.4, 21.7], [0.89, 3.13, 22.12], [2.68, 10.37, 0.0], [0.89, 6.55, 0.0], [0.89, 8.78, 1.15], [2.68, 7.06, 1.56], [2.68, 7.06, 21.7], [0.89, 8.78, 22.12], [6.26, 10.37, 0.0], [4.47, 6.55, 0.0], [4.47, 8.78, 1.15], [6.26, 7.06, 1.56], [6.26, 7.06, 21.7], [4.47, 8.78, 22.12], [-2.68, 11.03, 2.08], [-0.89, 9.38, 2.68], [-2.67, 7.65, 3.27], [-0.89, 5.98, 3.81], [-2.68, 9.96, 4.34], [-0.88, 8.26, 4.94], [-2.66, 6.57, 5.49], [-0.89, 10.54, 6.06], [-2.69, 8.88, 6.57], [-0.88, 7.16, 7.2], [-2.67, 11.18, 7.7], [-0.98, 9.47, 8.36], [-2.78, 7.66, 8.66], [-0.78, 6.21, 9.63], [-2.91, 10.63, 10.01], [-2.83, 6.25, 12.01], [-0.76, 10.53, 11.63], [-0.83, 7.93, 12.99], [-2.61, 9.7, 13.33], [-0.93, 5.7, 13.89], [-2.71, 7.42, 14.45], [-0.88, 9.19, 15.06], [-2.67, 10.87, 15.56], [-0.91, 6.92, 16.11], [-2.69, 8.63, 16.68], [-0.89, 10.35, 17.26], [-2.69, 6.39, 17.78], [-0.9, 8.1, 18.35], [-2.69, 9.82, 18.92], [-0.9, 5.87, 19.47], [-2.68, 7.56, 20.0], [-0.9, 9.32, 20.59], [-2.68, 10.99, 21.19], [0.89, 5.38, 2.08], [2.68, 3.74, 2.67], [0.89, 1.99, 3.26], [2.69, 0.32, 3.81], [0.9, 4.3, 4.35], [2.68, 2.62, 4.9], [0.89, 0.92, 5.47], [2.68, 4.92, 6.05], [0.92, 3.24, 6.6], [2.67, 1.48, 7.1], [0.92, 5.54, 7.82], [2.7, 3.87, 8.3], [0.99, 2.07, 8.75], [2.7, 0.41, 9.5], [1.0, 4.54, 10.06], [2.57, 2.63, 10.45], [1.06, 0.88, 11.68], [2.68, 4.62, 11.79], [2.71, 2.37, 12.82], [0.86, 3.98, 13.29], [2.64, 0.1, 13.79], [0.9, 1.77, 14.4], [2.69, 3.51, 15.0], [0.88, 5.19, 15.56], [2.67, 1.26, 16.11], [0.89, 2.97, 16.67], [2.68, 4.68, 17.24], [0.89, 0.74, 17.8], [2.68, 2.45, 18.35], [0.89, 4.16, 18.92], [2.68, 0.22, 19.48], [0.89, 1.91, 20.01], [2.68, 3.66, 20.58], [0.89, 5.34, 21.19], [0.9, 11.02, 2.09], [2.69, 9.38, 2.69], [0.9, 7.64, 3.28], [2.68, 5.98, 3.8], [0.9, 9.94, 4.37], [2.69, 8.25, 4.96], [0.91, 6.57, 5.53], [2.69, 10.5, 6.06], [0.9, 8.85, 6.64], [2.7, 7.17, 7.27], [0.9, 11.12, 7.68], [2.73, 9.43, 8.4], [0.89, 7.84, 8.86], [2.56, 6.73, 10.31], [0.89, 10.21, 9.86], [4.33, 8.36, 11.25], [0.84, 6.18, 12.15], [2.62, 10.16, 11.55], [2.59, 7.92, 12.8], [0.89, 9.74, 13.31], [2.67, 5.73, 13.93], [0.91, 7.42, 14.5], [2.66, 9.17, 15.0], [0.91, 10.87, 15.57], [2.69, 6.92, 16.14], [0.9, 8.64, 16.71], [2.68, 10.34, 17.25], [0.88, 6.39, 17.78], [2.68, 8.11, 18.36], [0.89, 9.82, 18.93], [2.68, 5.87, 19.47], [0.89, 7.56, 20.0], [2.68, 9.32, 20.59], [0.9, 10.99, 21.19], [4.47, 11.02, 2.1], [6.26, 9.38, 2.68], [4.47, 7.65, 3.27], [6.26, 5.97, 3.8], [4.48, 9.94, 4.38], [6.26, 8.27, 4.93], [4.48, 6.58, 5.49], [6.28, 10.54, 6.07], [4.49, 8.83, 6.66], [6.28, 7.2, 7.18], [4.49, 11.1, 7.7], [6.34, 9.5, 8.35], [4.51, 7.73, 8.93], [6.3, 6.13, 9.43], [4.56, 10.23, 9.91], [6.63, 8.25, 10.47], [4.45, 6.25, 12.21], [6.19, 10.25, 11.69], [6.26, 7.94, 12.79], [4.41, 9.7, 13.31], [6.29, 5.77, 13.89], [4.44, 7.45, 14.44], [6.24, 9.14, 14.99], [4.44, 10.85, 15.55], [6.26, 6.92, 16.12], [4.46, 8.63, 16.68], [6.24, 10.34, 17.23], [4.47, 6.39, 17.79], [6.26, 8.11, 18.35], [4.47, 9.82, 18.92], [6.26, 5.87, 19.49], [4.47, 7.56, 20.01], [6.26, 9.32, 20.59], [4.47, 10.99, 21.19], [0.83, 8.35, 11.22], [-1.9, 8.39, 10.82]]}, "notes_on_the_results": {"doubts": ["For Sb in place of Cu, with one Cu vacancy, at the boundary: in this narrow cell it can travel through its periodic image, by a closed row of displaced atoms or by leaving a part of itself behind, which is no lone defect's route. Such forms, and the hops whose proposed paths do so, were set aside. "]}, "run_times": ["search for forms and paths on the learned potential PET-MAD, 25 runs (107 to 161 atoms): 2 to 4,158 s each on 8 vCPUs (AMD EPYC, Intel Xeon).", "search for forms and paths on the learned potential PET-MAD, 3 runs (159 to 161 atoms): 400 to 4,282 s each on 16 vCPUs (AMD EPYC, Intel Xeon).", "r²SCAN relaxations of forms, paths and saddles in our DFT code, 32 runs (160 to 161 atoms): 55 to 460 s each on 16 vCPUs (AMD EPYC, Intel Xeon).", "r²SCAN single point, with a search for lower electronic states, in our DFT code, 16 runs (108 to 161 atoms): 29 to 62 s each on one H200.", "PBEsol stresses of the perfect crystal, for its lattice, in our DFT code (1 atoms): 4 s on 16 vCPUs (AMD EPYC).", "PBEsol single point, with a search for lower electronic states, in our DFT code, 6 runs (160 to 161 atoms): 23 to 25 s each on one H200.", "RPBE stresses of the perfect crystal, for its lattice, in our DFT code (1 atoms): 5 s on 16 vCPUs (AMD EPYC).", "RPBE single point, with a search for lower electronic states, in our DFT code, 6 runs (160 to 161 atoms): 24 to 29 s each on one H200.", "r²SCAN relaxations of forms, paths and saddles in our DFT code, 73 runs (107 to 159 atoms): 113 to 4,744 s each on 8 vCPUs (AMD EPYC, AMD EPYC 9755, Intel Xeon).", "r²SCAN single point, with a search for lower electronic states, in our DFT code, 14 runs (107 to 160 atoms): 357 to 1,756 s each on 16 vCPUs (AMD EPYC, AMD EPYC 9755, Intel Xeon).", "r²SCAN single point, with a search for lower electronic states, in our DFT code, 7 runs (159 atoms): 53 to 69 s each on one H100.", "PBEsol single point, with a search for lower electronic states, in our DFT code, 4 runs (159 to 160 atoms): 437 to 925 s each on 16 vCPUs (AMD EPYC, Intel Xeon).", "PBEsol single point, with a search for lower electronic states, in our DFT code, 2 runs (159 atoms): 25 to 28 s each on one H100.", "RPBE single point, with a search for lower electronic states, in our DFT code, 4 runs (159 to 160 atoms): 482 to 919 s each on 16 vCPUs (AMD EPYC, Intel Xeon).", "RPBE single point, with a search for lower electronic states, in our DFT code, 2 runs (159 atoms): 27 to 28 s each on one H100.", "PBEsol single point, with a search for lower electronic states, in our DFT code, 4 runs (107 to 108 atoms): 311 to 496 s each on 8 vCPUs (AMD EPYC).", "RPBE single point, with a search for lower electronic states, in our DFT code, 4 runs (107 to 108 atoms): 311 to 351 s each on 8 vCPUs (AMD EPYC)."]}